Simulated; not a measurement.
{"material": "Pm-3m PrHg(110) on F-43m BAs(110)", "family": "metals on semiconductors and insulators", "design": {"substrate": "BAs", "film": "PrHg", "fit": 1}, "method": "One abrupt interface between two stoichiometric slabs in vacuum, at 0 K, with the film strained to the substrate. Indices are on the axes of each space group's standard setting. Each crystal was relaxed beforehand in r²SCAN+rVV10 in VASP. The learned potential PET-MAD ranked its faces and endings, and with D3 chose the arrangement, and but for magnetic metals and some other magnets set the film's thinning and inner displacements and each slab's far face, which DFT holds as they are. r²SCAN+rVV10 in our DFT code (PAW, 480 eV, dipole correction) relaxed up to 6 Å on each side of the interface, and the same atoms of each slab alone, for up to three pairs of endings. The values are those of the pair with the highest work of separation less the cost of its two cuts, which is the potential's less what the bare slabs gain in DFT. Band edges are those of the unstrained bulk crystals in HSE06, plus any spin–orbit shift from r²SCAN in VASP, lined up by the atoms' potentials in each slab's middle, and followed to the interface along any field there.", "check_against_measurements": {"summary": "The barriers were compared with published measurements on 249 pairs, whatever face was measured and with a pair's two barriers related by its measured gap, and were 0.45 eV off for electrons and 0.53 for holes (root mean square), with the largest misses on wide gaps. Their differences between two substrates under one metal beat predicting none, though for electrons only narrowly without the gaps of over 5 eV, but those between two metals on one substrate didn't: they were 0.44 eV off against 0.38, though 70% of those measured at 0.2 eV or more had the right sign. The works were compared with those of 62 pairs, mostly from liquid drops on ceramics or glass and then raised by 28% (the median by which the solid metals' calculated surface energies exceed their liquids' measured surface tensions), and were 0.76 J/m² too high on average, most of all on nitrides, SiC and diamond, and their differences were worse than predicting none (1.04 against 0.54 J/m²). The dipole is unchecked. Where two metals' barriers were calculated to differ by 0.65 eV or more, the measured difference was typically a third of that, so a ranking of metals is the calculation's, and may not hold in real contacts. The 25 electron barriers that were calculated at 0.6 eV or less, with 1.5 eV or more for holes, were 0.5 eV too low on average. About a fifth of the library was added after this comparison: most of its magnets, ordered alloys and semimetals, every crystal of over 24 atoms, and those with Pr, Nd or a noble gas. Eleven electron barriers with those metals, seven of them Cr's, were then 0.77 eV off, or 0.43 without Cr on BN, which was 2.2 eV too low. Three more were stopped unfinished.", "properties": {"electron barrier": {"bar": "missed, with an error in a change of substrate of 0.63 eV, against a bar of 0.40 and 1.31 for predicting no change", "least_change_taken_as_resolved": "0.65 eV"}, "hole barrier": {"bar": "missed, with an error in a change of substrate of 0.80 eV, against a bar of 0.40 and 1.71 for predicting no change", "least_change_taken_as_resolved": "0.8 eV"}}, "failed": {"a barrier's change between two metals on one substrate": "an error of 0.44 eV, against a bar of 0.40 and 0.38 for predicting no change", "work of separation": "an error in a change of 1.04 J/m², against a bar of 0.45 and 0.54 for predicting no change"}}, "known_limit": "Against measurements of liquid metals on crystals with a gap, this method's works of separation did worse than predicting no change. They are those of ideal, clean faces, and can be many times the measured ones, above all on diamond, SiC and nitrides. Our DFT code often warns that a k-mesh, which is shifted off Γ, lacks the crystal's symmetry. For 107 bulk crystals with that warning, the HSE06 gaps were within 0.1 eV of VASP's. Its effect on the slabs is untested.", "warnings": ["The 4f electrons of Pr are held in the core, as for a trivalent atom, by pslibrary's PAW files with an added f projector that was set by agreement with VASP.", "Nothing tests how far the two crystals would react in time, or whether this interface could be grown. Other faces, endings or oxygen contents can give very different values."], "caution": "Some of these results are doubtful; see the notes after them.", "substrate": {"formula": "BAs", "space_group": "F-43m", "lattice_lengths_A": [4.78, 4.78, 4.78], "face": "(110)", "cells_in_the_ending": 1, "outer_planes_before_relaxing": "BAs, BAs at 1.7 Å", "on_the_relaxed_bare_face": "each element's outermost atom lies at a depth of 0.0 Å for As and 0.5 Å for B", "hse06_gap_eV": 1.75, "r2scan_rvv10_gap_without_spin_orbit_coupling_eV": 1.34, "spin_orbit_coupling_included": true, "bare_ionisation_energy_eV": 5.45, "bare_electron_affinity_eV": 3.69}, "film": {"formula": "PrHg", "space_group": "Pm-3m", "lattice_lengths_A": [3.825, 3.825, 3.825], "face": "(110)", "cells_in_the_ending": 1, "outer_planes_before_relaxing": "PrHg, PrHg at 2.7 Å", "on_the_relaxed_bare_face": "each element's outermost atom lies at a depth of 0.0 Å for Pr and 0.0 Å for Hg", "note": "The lattice lengths are the unstrained crystal's, and the bare levels the strained film's.", "bare_work_function_eV": 3.32}, "fit": "3 cells of PrHg(110) on 4 of BAs(110), with [1-11] along [1-10], in 64.6 Å² and 142 atoms; the film is strained by +2.0% and +2.0% in the plane and −2.0% along its normal", "values": {"electron_barrier_eV": 1.39, "hole_barrier_eV": 0.36, "work_of_separation_J_per_m2": 1.81, "shortest_distance_across_A": 2.56, "interface_dipole_eV": -1.76}, "standard_errors": {}, "definitions": {"electron_barrier_eV": "The substrate's conduction edge less the Fermi level.", "hole_barrier_eV": "The Fermi level less the substrate's valence edge.", "work_of_separation_J_per_m2": "The energy to part the interface into two relaxed slabs, with the film still strained.", "shortest_distance_across_A": "The shortest distance between an atom of the substrate and one of the film.", "interface_dipole_eV": "How far joining raises the film's levels against the substrate's, from where a common vacuum level puts them."}, "search": ["the learned potential PET-MAD, with D3's dispersion, relaxed 32 placings, and has a work of separation of 1.94 J/m² for this one", "BAs ends, before relaxing and in one cell of its face, in BAs, BAs at 1.7 Å", "PrHg ends, before relaxing and in one cell of its face, in PrHg, PrHg at 2.7 Å", "the potential has no spin, and was given La in place of Pr"], "other_endings": [], "bonding": "shortest distance across 2.56 Å (Hg–B, the film's atom first); contacts within 1.17 times their covalent radii and 0.7 Å of both atoms' shortest: Pr–B 7.7 per nm² at 2.73–3.17 Å, Hg–As 1.5 per nm² at 2.87 Å, Pr–As 9.3 per nm² at 2.88–3.23 Å", "structure": {"cell_A": [[6.761, 0.0, 0.0], [0.0, 9.561, 0.0], [0.0, 0.0, 50.4]], "symbols": "B As B As B As B As B As B As B As B As B As B As B As B As B As B As B As B As B As B As B As B As B As B As B As B As B As B As B As B As B As B As B As B As B As B As B As B As B As B As B As B As B As B As B As B As B As B As B As B As B As B As B As B As B As B As B As B As Pr Hg Pr Hg Pr Hg Pr Hg Pr Hg Pr Hg Pr Hg Pr Hg Pr Hg Pr Hg Pr Hg Pr Hg Pr Hg Pr Hg Pr Hg", "substrate_atoms": 112, "positions_from_the_learned_potential_A": [[1.69, 2.12, 8.1], [6.76, 1.12, 7.57], [6.76, 4.78, 9.4], [1.69, 3.61, 9.41], [1.69, 2.38, 11.11], [0.0, 1.19, 11.1], [0.0, 0.0, 12.79], [1.69, 3.59, 12.79], [1.69, 2.39, 14.48], [0.0, 1.2, 14.48], [0.0, 0.0, 16.17], [1.69, 3.59, 16.17], [1.69, 2.39, 17.86], [0.0, 1.2, 17.86], [0.0, 4.78, 19.55], [1.69, 3.59, 19.55], [1.69, 2.39, 21.24], [0.0, 1.2, 21.24], [0.0, 0.0, 22.93], [1.69, 3.59, 22.93], [1.69, 2.39, 24.62], [0.0, 1.2, 24.62], [0.0, 9.56, 26.3], [1.69, 3.58, 26.29], [1.69, 2.38, 27.96], [0.0, 1.22, 27.99], [0.0, 0.03, 29.61], [1.75, 3.57, 29.62], [1.69, 6.9, 8.1], [6.76, 5.9, 7.57], [6.76, 9.56, 9.4], [1.69, 8.39, 9.41], [1.69, 7.16, 11.11], [0.0, 5.97, 11.1], [0.0, 4.78, 12.79], [1.69, 8.37, 12.79], [1.69, 7.17, 14.48], [0.0, 5.98, 14.48], [0.0, 4.78, 16.17], [1.69, 8.37, 16.17], [1.69, 7.17, 17.86], [0.0, 5.98, 17.86], [0.0, 9.56, 19.55], [1.69, 8.37, 19.55], [1.69, 7.17, 21.24], [0.0, 5.98, 21.24], [0.0, 4.78, 22.93], [1.69, 8.37, 22.93], [1.69, 7.17, 24.62], [0.0, 5.98, 24.62], [6.75, 4.76, 26.3], [1.7, 8.37, 26.28], [1.68, 7.13, 27.91], [6.76, 5.97, 27.98], [0.06, 4.83, 29.64], [1.57, 8.32, 29.55], [5.07, 2.12, 8.1], [3.38, 1.12, 7.57], [3.38, 4.78, 9.4], [5.07, 3.61, 9.41], [5.07, 2.38, 11.11], [3.38, 1.19, 11.1], [3.38, 0.0, 12.79], [5.07, 3.59, 12.79], [5.07, 2.39, 14.48], [3.38, 1.2, 14.48], [3.38, 0.0, 16.17], [5.07, 3.59, 16.17], [5.07, 2.39, 17.86], [3.38, 1.2, 17.86], [3.38, 4.78, 19.55], [5.07, 3.59, 19.55], [5.07, 2.39, 21.24], [3.38, 1.2, 21.24], [3.38, 0.0, 22.93], [5.07, 3.59, 22.93], [5.07, 2.39, 24.62], [3.38, 1.2, 24.62], [3.39, 9.56, 26.32], [5.06, 3.58, 26.32], [5.08, 2.38, 28.02], [3.37, 1.18, 28.05], [3.28, 9.49, 29.69], [5.15, 3.61, 29.74], [5.07, 6.9, 8.1], [3.38, 5.9, 7.57], [3.38, 9.56, 9.4], [5.07, 8.39, 9.41], [5.07, 7.16, 11.11], [3.38, 5.97, 11.1], [3.38, 4.78, 12.79], [5.07, 8.37, 12.79], [5.07, 7.17, 14.48], [3.38, 5.98, 14.48], [3.38, 4.78, 16.17], [5.07, 8.37, 16.17], [5.07, 7.17, 17.86], [3.38, 5.98, 17.86], [3.38, 9.56, 19.55], [5.07, 8.37, 19.55], [5.07, 7.17, 21.24], [3.38, 5.98, 21.24], [3.38, 4.78, 22.93], [5.07, 8.37, 22.93], [5.07, 7.17, 24.62], [3.38, 5.98, 24.62], [3.38, 4.77, 26.32], [5.07, 8.37, 26.29], [5.07, 7.16, 27.95], [3.38, 5.98, 28.03], [3.41, 4.75, 29.71], [5.07, 8.34, 29.64], [5.15, 0.8, 42.83], [1.77, 0.8, 42.76], [0.64, 8.77, 40.07], [6.28, 2.4, 40.21], [5.14, 0.8, 37.38], [1.76, 0.8, 37.38], [0.62, 8.81, 34.44], [6.2, 2.33, 34.76], [5.08, 1.01, 31.59], [1.76, 0.89, 31.66], [0.64, 3.98, 42.83], [4.03, 3.98, 42.76], [2.89, 2.39, 40.07], [1.77, 5.58, 40.21], [0.63, 3.99, 37.38], [4.02, 3.99, 37.38], [2.88, 2.24, 34.69], [1.85, 5.66, 34.68], [0.51, 3.9, 32.17], [3.85, 4.08, 32.34], [2.9, 7.17, 42.83], [6.28, 7.17, 42.76], [5.14, 5.58, 40.07], [4.03, 8.77, 40.21], [2.89, 7.18, 37.38], [6.27, 7.18, 37.38], [5.21, 5.67, 34.77], [4.03, 8.74, 34.53], [3.13, 7.12, 31.66], [6.47, 6.86, 31.77]], "relaxed_positions_A": [[1.69, 2.12, 8.1], [6.76, 1.12, 7.57], [6.76, 4.78, 9.4], [1.69, 3.61, 9.41], [1.69, 2.38, 11.11], [0.0, 1.19, 11.1], [0.0, 0.0, 12.79], [1.69, 3.59, 12.79], [1.69, 2.39, 14.48], [0.0, 1.2, 14.48], [0.0, 0.0, 16.17], [1.69, 3.59, 16.17], [1.69, 2.39, 17.86], [0.0, 1.2, 17.86], [0.0, 4.78, 19.55], [1.69, 3.59, 19.55], [1.69, 2.39, 21.24], [0.0, 1.2, 21.24], [0.0, 0.0, 22.93], [1.69, 3.59, 22.93], [1.69, 2.39, 24.62], [0.0, 1.2, 24.62], [0.01, 9.56, 26.3], [1.69, 3.58, 26.31], [1.69, 2.37, 27.98], [-0.0, 1.19, 28.0], [-0.0, 0.03, 29.68], [1.74, 3.6, 29.62], [1.69, 6.9, 8.1], [6.76, 5.9, 7.57], [6.76, 9.56, 9.4], [1.69, 8.39, 9.41], [1.69, 7.16, 11.11], [0.0, 5.97, 11.1], [0.0, 4.78, 12.79], [1.69, 8.37, 12.79], [1.69, 7.17, 14.48], [0.0, 5.98, 14.48], [0.0, 4.78, 16.17], [1.69, 8.37, 16.17], [1.69, 7.17, 17.86], [0.0, 5.98, 17.86], [0.0, 9.56, 19.55], [1.69, 8.37, 19.55], [1.69, 7.17, 21.24], [0.0, 5.98, 21.24], [0.0, 4.78, 22.93], [1.69, 8.37, 22.93], [1.69, 7.17, 24.62], [0.0, 5.98, 24.62], [6.75, 4.77, 26.31], [1.7, 8.37, 26.29], [1.68, 7.15, 27.93], [6.76, 5.98, 27.99], [0.03, 4.84, 29.66], [1.59, 8.31, 29.61], [5.07, 2.12, 8.1], [3.38, 1.12, 7.57], [3.38, 4.78, 9.4], [5.07, 3.61, 9.41], [5.07, 2.38, 11.11], [3.38, 1.19, 11.1], [3.38, 0.0, 12.79], [5.07, 3.59, 12.79], [5.07, 2.39, 14.48], [3.38, 1.2, 14.48], [3.38, 0.0, 16.17], [5.07, 3.59, 16.17], [5.07, 2.39, 17.86], [3.38, 1.2, 17.86], [3.38, 4.78, 19.55], [5.07, 3.59, 19.55], [5.07, 2.39, 21.24], [3.38, 1.2, 21.24], [3.38, 0.0, 22.93], [5.07, 3.59, 22.93], [5.07, 2.39, 24.62], [3.38, 1.2, 24.62], [3.38, 9.56, 26.32], [5.06, 3.58, 26.32], [5.08, 2.37, 28.01], [3.37, 1.18, 28.05], [3.29, 9.5, 29.74], [5.14, 3.58, 29.72], [5.07, 6.9, 8.1], [3.38, 5.9, 7.57], [3.38, 9.56, 9.4], [5.07, 8.39, 9.41], [5.07, 7.16, 11.11], [3.38, 5.97, 11.1], [3.38, 4.78, 12.79], [5.07, 8.37, 12.79], [5.07, 7.17, 14.48], [3.38, 5.98, 14.48], [3.38, 4.78, 16.17], [5.07, 8.37, 16.17], [5.07, 7.17, 17.86], [3.38, 5.98, 17.86], [3.38, 9.56, 19.55], [5.07, 8.37, 19.55], [5.07, 7.17, 21.24], [3.38, 5.98, 21.24], [3.38, 4.78, 22.93], [5.07, 8.37, 22.93], [5.07, 7.17, 24.62], [3.38, 5.98, 24.62], [3.38, 4.78, 26.33], [5.07, 8.38, 26.3], [5.07, 7.17, 27.96], [3.39, 5.98, 28.05], [3.42, 4.77, 29.75], [5.07, 8.33, 29.69], [5.09, 0.8, 42.66], [1.72, 0.8, 42.59], [0.58, 8.78, 39.9], [6.22, 2.41, 40.03], [5.08, 0.81, 37.2], [1.7, 0.81, 37.2], [0.58, 8.76, 34.37], [6.26, 2.25, 34.73], [5.03, 1.05, 31.62], [1.7, 1.03, 31.59], [0.58, 3.99, 42.66], [3.97, 3.99, 42.59], [2.83, 2.4, 39.9], [1.71, 5.59, 40.03], [0.58, 4.0, 37.2], [3.96, 4.0, 37.2], [2.95, 2.29, 34.59], [1.87, 5.66, 34.61], [0.45, 3.87, 32.19], [3.72, 4.19, 32.23], [2.84, 7.18, 42.66], [6.22, 7.18, 42.59], [5.09, 5.59, 39.9], [3.97, 8.78, 40.03], [2.83, 7.19, 37.2], [6.21, 7.19, 37.2], [5.17, 5.63, 34.62], [4.02, 8.75, 34.52], [3.15, 7.2, 31.77], [6.53, 6.75, 31.6]], "largest_force_eV_per_A": 0.073}, "notes_on_the_results": {"warnings": ["Alone, the slab of BAs has states deep in its gap, as a face that isn't fully reconstructed does. Its bare levels, the dipole and the work may therefore be far from a real surface's, and so may the line-up where the crystals hardly bond."]}, "run_times": ["structure search with the learned potential PET-MAD and D3 (142 atoms): 358 s on 16 vCPUs (AMD EPYC).", "r²SCAN+rVV10 potentials and edges of a bulk crystal in our DFT code (2 atoms): 4 s on 16 vCPUs (AMD EPYC).", "HSE06 band edges of a bulk crystal in our DFT code (2 atoms): 8 s on 16 vCPUs (Intel Xeon).", "r²SCAN+rVV10 relaxation of a slab in our DFT code, 2 runs (112 to 142 atoms): 195 to 623 s each on 16 vCPUs (AMD EPYC, Intel Xeon).", "r²SCAN+rVV10 single point of a slab in our DFT code, 3 runs (30 to 142 atoms): 70 to 367 s each on 16 vCPUs (AMD EPYC).", "r²SCAN+rVV10 relaxation of a slab in our DFT code (30 atoms): 108 s on 16 vCPUs (AMD EPYC)."]}